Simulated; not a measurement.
{"series": "Adsorption of the compounds MCl4 on fluorinated bixbyite In₂O₃(111), with 3.4 bridging F per nm²", "what_changes": "the central atom M", "about": "These values are gathered from the members' own records, and the series may have further members that aren't given here. A pair of members is compared in the methods that have both. The methods disagree on it if two put it in opposite orders, each by more than any stated margin, and it's otherwise too close to tell if one is within that margin. Signs are counted likewise. A percentage is null where the mean size is within the margin. Agreement between methods doesn't show that they're right.", "quantities": [{"quantity": "adsorption energy, in eV", "methods_and_checks": ["Plane-wave PAW DFT, with one adsorbate in a periodic slab's cell. A learned potential proposed the poses, r²SCAN+rVV10 relaxed the best, and the other functionals took its lowest structure, which they relaxed again on metals and left as it was elsewhere, so another form may be lower in them. Each value is for the lowest structure found in which the adsorbate stays whole, counted from the clean slab and the free adsorbate, and is negative for binding. A member that reacted in every start, or in effect in its lowest structure, is missing. Reactions weren't searched for and no barrier was calculated, so a member with no remark on a lower product may be only metastable too. Members can also differ in their cell, as each one's coverage shows, and unlike surfaces in their slab's thickness and in how fully they're ended."], "members": [{"member": "SiCl4", "note": "0.6 per nm²; Si bonded to the surface's F at 1.64 Å, with 2 In–F bonds of the slab opened; the search also met a lower product of a reaction, at -1.98 eV in r²SCAN+rVV10; its class is unchecked against measurements", "r²SCAN+rVV10": -1.08, "rev-vdW-DF2": -0.68, "RPBE-D3": -0.37, "HSE06-D3": -1.17, "ωB97M-V": -1.09}, {"member": "TiCl4", "note": "0.6 per nm²; Ti bonded to the surface's O at 1.93 Å, with 2 In–O and 3 In–F bonds of the slab opened; its class is unchecked against measurements", "r²SCAN+rVV10": -2.18, "rev-vdW-DF2": -1.55, "RPBE-D3": -1.3, "HSE06-D3": -2.39, "ωB97M-V": -2.21}, {"member": "ZrCl4", "note": "0.6 per nm²; Zr bonded to the surface's F at 2.00 Å, with 1 In–O and 1 In–F bonds of the slab opened; its class is unchecked against measurements", "r²SCAN+rVV10": -2.71, "rev-vdW-DF2": -2.1, "RPBE-D3": -1.76, "HSE06-D3": -2.88, "ωB97M-V": -2.87}, {"member": "HfCl4", "note": "0.6 per nm²; Hf bonded to the surface's F at 1.99 Å, with 1 In–O and 1 In–F bonds of the slab opened; its class is unchecked against measurements", "r²SCAN+rVV10": -2.79, "rev-vdW-DF2": -2.15, "RPBE-D3": -1.79, "HSE06-D3": -2.93, "ωB97M-V": -2.92}], "agreement": {"margin": 0.05, "all methods": {"on_each_member's_sign": {"agree": 4, "disagree": 0}, "on_each_pair's_order": {"agree": 5, "disagree": 0, "too_close_to_tell": 1}}, "rev-vdW-DF2 against r²SCAN+rVV10": {"on_each_member's_sign": {"agree": 4, "disagree": 0}, "on_each_pair's_order": {"agree": 5, "disagree": 0, "too_close_to_tell": 1}, "mean_difference": 0.57, "mean_absolute_difference_as_percent_of_the_mean_size": 26.0, "mean_absolute_difference_in_changes_between_members_as_percent_of_their_mean_size": 13.1}, "RPBE-D3 against r²SCAN+rVV10": {"on_each_member's_sign": {"agree": 4, "disagree": 0}, "on_each_pair's_order": {"agree": 5, "disagree": 0, "too_close_to_tell": 1}, "mean_difference": 0.885, "mean_absolute_difference_as_percent_of_the_mean_size": 40.4, "mean_absolute_difference_in_changes_between_members_as_percent_of_their_mean_size": 16.6}, "HSE06-D3 against r²SCAN+rVV10": {"on_each_member's_sign": {"agree": 4, "disagree": 0}, "on_each_pair's_order": {"agree": 5, "disagree": 0, "too_close_to_tell": 1}, "mean_difference": -0.152, "mean_absolute_difference_as_percent_of_the_mean_size": 7.0, "mean_absolute_difference_in_changes_between_members_as_percent_of_their_mean_size": 6.9}, "ωB97M-V against r²SCAN+rVV10": {"on_each_member's_sign": {"agree": 4, "disagree": 0}, "on_each_pair's_order": {"agree": 5, "disagree": 0, "too_close_to_tell": 1}, "mean_difference": -0.0825, "mean_absolute_difference_as_percent_of_the_mean_size": 3.8, "mean_absolute_difference_in_changes_between_members_as_percent_of_their_mean_size": 9.7}}}]}